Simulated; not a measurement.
{"film": "amorphous In–Zn oxide (In:Zn = 1:5)", "defect": "an added O₂ molecule", "series": "O₂ molecules in amorphous In–Zn oxide (In:Zn = 1:5), from site to site", "method": "Plane-wave PAW DFT in our DFT code, at the one k-point (¼, ¼, ¼) and at the film's own fixed lattice. r²SCAN found the structures, with the middle of a smooth cutoff at 330 eV in the searches and then at 540 eV. HSE06, DD-PBE0 and HISS are single points at those structures, at 510 eV. DD-PBE0 has 1/ε∞ = 0.253 of exact exchange, by the film's calculated ε∞, and HISS is a double range-separated hybrid. An even number of electrons was relaxed without spin, and then tested for a lower magnetic state in r²SCAN, but not in the hybrids. \"HSE06, relaxed\" is no single point, but has each structure converged again in HSE06. At each charge DFT relaxed starting structures about the site. Where a first round of those gave a form of the wanted sort, with an even number of electrons, a learned potential proposed more. The lowest form of that sort was taken, which needn't be the lowest in the cell. Where hops were searched, it then settled, step by step, into any lower minimum that it reaches with its charge kept, either over less than 0.2 eV or, if that minimum is no hop away, by a way no higher than its lowest hop. The film wasn't annealed about it. The two added O stay bonded: as a molecule at 0, a superoxide at −1 and a peroxide at −2. Unlike other even forms, the molecule was relaxed with spin, as a triplet, and has to keep at least 1.4 of its spin of 2 on its own atoms. Two separate added O may lie lower, and so may the charge −4, as two oxide ions. The first starts lay within about 3.5 Å of the chosen O, and were followed wherever they relaxed to. No dispersion correction was added, which would lower a molecule's energy in the film. Its turning and rattling are treated as harmonic vibrations, which is crude in a wide void. A hop moves the defect by over 1.5 Å, or changes which anions are bonded to each other. It keeps its charge all the way, and in r²SCAN has a barrier back of at least 0.15 eV. Ways on which the charge leaves for a band weren't aimed at, and don't count. A hop may only cross the void that it's in, and leaving that can take several times as much, so the lowest doesn't show how mobile it is. It starts beside its cell's widest void, so the barriers to leaving that are probably higher than those between narrower places. Only the triplet's moves to other voids were aimed at, and at most sites only to those in which the molecule has at least 1.6 of its spin. That shuts out narrow voids, and any where it shares its spin with the film's O. A way counts if it keeps 1.4 at every minimum, though it may have less at a saddle. Splitting, or bonding to the film's O as a singlet, may be easier. A hop's barrier is r²SCAN's highest saddle over the start, with no zero-point energy or correction for images. Where it has several, those within 0.1 eV of that one were tested too, and some lower ones, as where its prefactor is large. Its rate adds the waiting time over any of them that lengthens the wait by a quarter or more in some method. An untested one may still be the slowest. A rate is along that one way, and counts no time in any minimum but the start. A hop's end may fall further. A single hop may be undone, so these aren't the activation energies of diffusion. Climbing-image nudged elastic bands (NEBs) ran towards the likeliest neighbouring minima. A saddle was sought at each hump, and any that converged was relaxed down both sides, until saddles, or NEBs with no hump, joined the two ends, or a few rounds had run. The lowest hops found are given, with each sort of end in turn. Rates are from harmonic transition-state theory with quantum modes and no thermal expansion, times Skodje and Truhlar's tunnelling factor for a parabolic barrier. A prefactor is one saddle's rate divided by exp(−barrier/kT), so it includes the zero-point energy, which the barrier leaves out. Every method's rate has r²SCAN's prefactor, in which any other mode within 15 cm⁻¹ of zero counts as 15. The modes are the whole cell's, at the lower cutoff. Structures and charges are r²SCAN's. A way that was still unjoined after a few rounds of NEBs was dropped, unless those put it under every joined hop, in which case more were run. In, Ga and Zn count as bonded to O, F or N within 2.65, 2.35 and 2.5 Å, and to Cl within 0.35 more. Two anions are bonded within 2.1 Å, or 2.3 with Cl. A metal's count of O leaves out an added O₂. Its bond to O is broken or made if it passes that length by 0.15 Å on both sides.", "film's_making": "The film is modelled by 6 cubic, periodic and stoichiometric cells of 150 atoms, with no surface and no hydrogen of their own. A learned potential cooled each from a melt, at 30 K/ps from 1,900 to 700 K, at no pressure. Most compositions were cooled more slowly, but those like this one then tend to crystallise. 2 more of this film's cells were dropped for beginning to crystallise. r²SCAN relaxed the cells to zero pressure, though a cube keeps a shear stress of about 1 GPa, and aged them: it put a vacancy (neutral, and +2) or a proton at each O, or a hydride beside each metal atom, relaxed, undid that and relaxed again, and kept any form that was over 0.04 eV lower with no O–O or metal–metal bond. A wider search can still find lower ones. A sputtered or ALD film isn't made so, and its structure may differ.", "known_errors": "At 14 sites of seven such defects in two compositions, r²SCAN's search was repeated with about twice the starts and paths. Two, of F and Cl in an O's place, found lower starts and hadn't ended. Of the others' 14 lowest barriers, eight stayed within 0.05 eV, and six fell, by 3 to 23%, so a lower hop is often missed. Converged again in cells four times as large, in r²SCAN at the lower cutoff, 13 barriers moved by 0.06 eV (root mean square; 4% of their mean), and one of them by about 20%. Another, which moves 26 atoms, didn't converge there. At the same structures, 94 r²SCAN barriers, none of them O₂'s, differed in VASP by 0.05 eV (root mean square; 4% of their mean), and the oxide ion's by 9%. Against the RPA at the same structures, 131 barriers of F, Cl, N₂ and the oxide ion differed by 8% in r²SCAN, 4% in HSE06, 5% in DD-PBE0 and 14% in HISS (root mean squares, over their mean of 1.3 eV). These defects' prefactors weren't tested, and nor was the harmonic approximation.", "lab_check": "We know of no measured barrier or rate that is surely this defect's, so these values are unchecked.", "cell": {"atoms": "In12 Zn60 O78", "side_Å": 12.29, "film's_density_g/cm³": 5.92}, "site": "cell 4, site 77, an O that was chosen beside its cell's widest void", "charges": [{"charge": "0", "start": {"it_is": "a triplet O₂ molecule", "bonds": ["O–O at 1.227 Å"], "its_anions": [{"atom": "O", "its_metals_(and_how_many_O_each_has)": "none", "Bader_charge_e": -0.1, "spin": 0.86}, {"atom": "O", "its_metals_(and_how_many_O_each_has)": "Zn at 2.27 Å (4 O)", "Bader_charge_e": -0.15, "spin": 0.8}]}, "other_charges'_lowest_forms,_with_electrons_at_the_conduction_edge": {"−1": {"away_Å": 0.7, "over_this_start,_with_that_move_but_no_barrier_eV": {"r²SCAN": -0.59, "HSE06": -0.92, "DD-PBE0": -1.24, "HISS": -1.45, "HSE06, relaxed": -0.88}}, "−2": {"away_Å": 2.2, "over_this_start,_with_that_move_but_no_barrier_eV": {"r²SCAN": -1.24, "HSE06": -1.89, "DD-PBE0": -2.52, "HISS": -2.93, "HSE06, relaxed": -1.87}}}, "search": "12 relaxations at neighbouring places, 5 NEBs and 3 saddles, some of which may be the same", "hops": "None with a converged saddle, and its charge and spin kept all the way, was found within about 3.5 eV, which doesn't show that there is none.", "notes": ["In r²SCAN, HSE06, DD-PBE0, HISS and relaxed HSE06, another charge's lowest form lies under this one, so it may sooner change its charge in a film that has free electrons. Doing so in place may take more."]}], "note_on_the_runs": "A run of rough relaxations has up to four, with the time of all and the steps of the longest.", "run_times": ["rough r²SCAN relaxations of a search, in our DFT code, 3 runs (152 atoms): 629 to 1,777 s each on 8 vCPUs (AMD EPYC 9755, Intel Xeon).", "rough r²SCAN bands, with their saddles and descents, in our DFT code, 5 runs (152 atoms): 514 to 5,852 s each on 8 vCPUs (AMD EPYC 9755, Intel Xeon, Intel Xeon 6975P-C)."]}